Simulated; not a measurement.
{"title": "Diffusion of Mo through Pd₂Si, as an interstitial", "series": ["Guests in Pd₂Si, between the sites", "Mo in silicides, between the sites"], "method": "Plane-wave PAW DFT in our DFT code, in a neutral periodic cell of the ideal crystal, of fixed size, at 0 K, with no zero-point energy or spin–orbit coupling. The learned potential PET-OMat-S 1.0 proposed starting structures, and gives none of the values. r²SCAN relaxed them with quicker settings: a 2×2×2 k-mesh, a smearing of 0.2 eV, coarser grids, larger cores for a host's late metals, and plane waves that fade out around 390 eV. r²SCAN's energies are single points at those structures, on a 6×6×5 mesh (interpolated from a coarser one) with that cutoff at 450 eV and a search for lower electronic and magnetic states, and are extrapolated from a smearing of 0.1 eV to none. PBEsol, RPBE and optB86b-vdW gave single points on the coarse mesh, with spin only where r²SCAN has moments and with those structures stretched to each one's own lattice, and take r²SCAN's correction for the mesh.", "search": "The potential found 14 forms and tried 67 paths between them. r²SCAN then made 20 relaxations, screened the saddles that could matter by single points, and made 13 climbing-image elastic bands, from bent starts. No saddle's vibrations were calculated. The search lets the guest push out a host atom that stays near, but adds no other defect to the ideal crystal. This is diffusion through the perfect lattice, while in a real film grain boundaries are often much faster.", "definitions": "The migration barrier is the highest saddle of the lowest path found on which the guest can travel without end, over the defect's lowest form. The highest saddle over the guest's own element is the solution energy plus the barrier. The guest comes from body-centred cubic Mo. A relaxation volume is by how much the defect would swell the crystal at a fixed shape (which the bulk modulus also assumes), and directions are on the conventional cell's three axes.", "known_errors": "Interstitials' barriers in compounds haven't been checked against measurements. In tests, a final mesh 1.6 times as dense moved 9 barriers by 0.01 eV on average (0.4% of their size, and 0.03 eV at most), and 21 vacancies' formation energies by 0.03 eV on average (1.4% of their size, and 0.13 eV at most). Cells of twice the size moved 14 barriers by 0.09 eV on average (3.0% of their size, and 0.39 eV at most), and 12 vacancies' formation energies by 0.07 eV on average (2.3% of their size, and 0.29 eV at most). VASP in our DFT code's place moved 7 barriers by 0.01 eV on average (0.3% of their size, and 0.02 eV at most), and 4 vacancies' formation energies by 0.01 eV on average (0.3% of their size, and 0.02 eV at most). The search can miss a lower path or form. Of 53 routes that a test searched again, twice as hard and with other potentials, 4 ended with a saddle or a resting form over 0.1 eV lower, and 2 with one that much higher, by up to 23% of the barrier. ", "doubts": ["Some of these results are doubtful; see the notes after them."], "host": {"name": "Pd₂Si", "structure": "Fe₂P type", "space_group": "P-62m (189)", "r²SCAN lattice constants, Å": [6.468, 6.468, 3.505], "r²SCAN bulk modulus, GPa": 194, "supercell": "108 sites, at least 11.2 Å from their images", "formation energy, eV per atom": {"r²SCAN": -0.69, "PBEsol": -0.76, "RPBE": -0.66, "optB86b-vdW": -0.67}, "r²SCAN mean Bader charges, e": {"Pd": -0.38, "Si": 0.77}, "r²SCAN chemical potentials, in eV from the pure elements'": {"Pd-rich": {"Pd": 0.0, "Si": -2.08}, "Si-rich": {"Pd": -1.04, "Si": 0.0}}}, "values": {"migration barrier, eV": {"r²SCAN": 1.98, "PBEsol": 2.01, "RPBE": 1.83, "optB86b-vdW": 1.93}, "solution energy, eV": {"r²SCAN": 2.26, "PBEsol": 2.46, "RPBE": 2.04, "optB86b-vdW": 2.27}, "highest saddle over the guest's own element, eV": {"r²SCAN": 4.24, "PBEsol": 4.47, "RPBE": 3.88, "optB86b-vdW": 4.2}, "directions": "That barrier is for travel within the (0 0 1) plane or any equivalent. No way in all three dimensions was established.", "agreement": "r²SCAN, PBEsol, RPBE and optB86b-vdW put the migration barrier from 1.83 to 2.01 eV, a spread of 9% of r²SCAN's value."}, "rates": {"about": "Each is log₁₀ of a rate in s⁻¹, as ν exp(−E/kT) with that functional's energy. ν is 2.3 THz, the frequency in a sine-shaped well of the limiting hop's r²SCAN height, length and mass. That leaves out the entropy and the number of equivalent hops, which can add two or more decades, and an error of 0.1 eV is 0.75 decades at 400 °C.", "one interstitial's passages over the highest saddle": {"100 °C": {"r²SCAN": -14.4, "PBEsol": -14.8, "RPBE": -12.4, "optB86b-vdW": -13.7}, "400 °C": {"r²SCAN": -2.5, "PBEsol": -2.7, "RPBE": -1.4, "optB86b-vdW": -2.1}, "800 °C": {"r²SCAN": 3.1, "PBEsol": 2.9, "RPBE": 3.7, "optB86b-vdW": 3.3}}}, "the lowest form, in r²SCAN": {"form": "The guest is on a site of Pd, 0.52 Å from its centre. An atom of Pd (2.5 Å from the guest) lies off the sites, 2.41 Å from an atom of Si.", "guest's nearest atoms' distances, Å": {"Si": [2.43, 2.43, 2.57], "Pd": [2.47, 2.81, 2.81, 2.87, 2.87, 2.92, 3.01, 3.14, 3.14]}, "guest's Bader charge, e": 0.61, "guest's Bader volume, Å³": 14.5, "guest's moment, μB": 0.0, "relaxation volume, Å³": 20.1, "atoms around the guest (x y z from it, Å)": "Si -1.51 0.15 1.90; Si -1.51 0.15 -1.90; Pd 1.75 -1.74 0.00; Si 1.62 1.99 0.00; Pd 0.05 2.09 -1.88; Pd 0.05 2.09 1.88; Pd -0.53 -2.18 1.80; Pd -0.53 -2.18 -1.80; Pd -2.59 -1.36 0.00; Pd -2.08 2.18 0.00; Pd 2.55 0.50 -1.76; Pd 2.55 0.50 1.77; Si 1.77 -1.72 -2.41; Si 1.77 -1.72 2.41"}, "the highest saddle, in r²SCAN": {"on a hop in which": "the guest moves 3.08 Å and an atom of Pd moves 2.96 Å", "guest's nearest atoms' distances, Å": {"Si": [2.39, 2.85, 3.0], "Pd": [2.43, 2.5, 2.53, 2.97, 2.97]}, "guest's Bader charge, e": 0.75, "guest's Bader volume, Å³": 14.6, "guest's moment, μB": 0.27, "relaxation volume, Å³": 26.5, "atoms around the guest (x y z from it, Å)": "Si 1.16 0.26 2.07; Pd -2.01 0.02 1.35; Pd -0.43 2.06 -1.35; Pd 0.46 -2.15 -1.24; Si -2.06 -1.64 -1.09; Pd 2.48 -1.50 0.65; Pd 1.76 2.33 0.57; Si 1.09 0.22 -2.79; Pd -0.47 1.99 2.36; Pd -1.24 -0.18 -2.86; Pd 0.32 -1.94 2.45; Si -2.14 2.26 0.47; Pd 3.02 0.55 -1.19; Pd -1.34 -3.17 0.61"}, "path": {"about": "Energies here are r²SCAN's with the quicker settings, over form A, which is the lowest with the final ones. These hops can be repeated without end, and each round advances the guest by 3.23 Å along [1 1 0] on average.", "forms": {"A": {"energy, eV": 0.0, "form": "The guest is on a site of Pd, 0.52 Å from its centre. An atom of Pd (2.5 Å from the guest) lies off the sites, 2.41 Å from an atom of Si."}, "B": {"energy, eV": 0.18, "form": "The guest lies off the sites, 1.75 Å from the nearest. Empty or shared sites: Si (1.8 Å from the guest), Si (1.8 Å from the guest). An atom of Si (2.5 Å from the guest) lies off the sites, 2.41 Å from an atom of Pd. An atom of Si (2.5 Å from the guest) lies off the sites, 2.41 Å from an atom of Pd."}, "C": {"energy, eV": 0.05, "form": "The guest is on a site of Pd, 0.17 Å from its centre. Empty or shared sites: Si (2.3 Å from the guest), Pd (2.7 Å from the guest), Pd (2.7 Å from the guest). An atom of Si (2.4 Å from the guest) lies off the sites, 2.38 Å from an atom of Pd. An atom of Pd (2.8 Å from the guest) lies off the sites, 2.36 Å from an atom of Si. An atom of Pd (2.8 Å from the guest) lies off the sites, 2.36 Å from an atom of Si. An atom of Pd (3.2 Å from the guest) lies off the sites, 2.35 Å from an atom of Si."}}, "hops": [{"from": "A", "to": "B", "in which": "the guest moves 1.47 Å and an atom of Pd moves 1.43 Å", "top, eV": 0.43}, {"from": "B", "to": "C", "in which": "the guest moves 3.08 Å and an atom of Pd moves 2.96 Å", "top, eV": 2.05}, {"from": "C", "to": "C", "in which": "an atom of Pd moves 1.34 Å and an atom of Pd moves 1.34 Å", "top, eV": 0.24}, {"from": "C", "to": "B", "in which": "the guest moves 3.08 Å and an atom of Pd moves 2.96 Å", "top, eV": 2.05}, {"from": "B", "to": "A", "in which": "the guest moves 1.47 Å and an atom of Pd moves 1.43 Å", "top, eV": 0.43}]}, "notes_on_the_results": {"doubts": ["With the quicker settings r²SCAN also found a structure 0.33 eV under the lowest interstitial, in which the defect has come apart or disordered the host. It isn't counted.", "With the highest saddle the whole cell distorts (its far half by 0.11 Å), so that energy may depend much on the cell's size."]}, "run_times": ["r²SCAN relaxation of the perfect supercell, in our DFT code (108 atoms): 83 s on 16 vCPUs (AMD EPYC).", "r²SCAN single points at the full cutoff, on the fine mesh with a search for lower electronic states, and on the coarse mesh, in our DFT code, 4 runs (108 to 109 atoms): 28 to 39 s each on one H100.", "single points in PBEsol, RPBE, optB86b-vdW, in our DFT code, 2 runs (108 to 109 atoms): 11 to 38 s each on one H100.", "relaxations of a reference crystal or molecule in each functional, in our DFT code, 8 runs (1 to 9 atoms): 5 to 83 s each on 8 vCPUs (AMD EPYC, Intel Xeon).", "a search for forms and paths with the learned potential PET-OMat-S 1.0, which only proposes structures, 2 runs (109 atoms): 1,633 to 2,392 s each on 8 vCPUs (AMD EPYC).", "a stretch of the search for the lowest path, which is many r²SCAN relaxations and elastic bands, in our DFT code (109 atoms): 1,564 s on one H100."]}